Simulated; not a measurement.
{"film": "amorphous InGaZnO₄ (cooled at 270 K/ps)", "defect": "one added O", "series": "Added O atoms in amorphous InGaZnO₄ (cooled at 270 K/ps), from site to site", "method": "Plane-wave PAW DFT in our DFT code, at the one k-point (¼, ¼, ¼) and at the film's own fixed lattice. r²SCAN found the structures, with the middle of a smooth cutoff at 330 eV in the searches and then at 540 eV. HSE06, DD-PBE0 and HISS are single points at those structures, at 510 eV. DD-PBE0 has 1/ε∞ = 0.279 of exact exchange, by the film's calculated ε∞, and HISS is a double range-separated hybrid. An even number of electrons was relaxed without spin, and then tested for a lower magnetic state in r²SCAN, but in the hybrids only at a peroxide's saddles with a narrow gap. \"HSE06, relaxed\" is no single point, but has each structure converged again in HSE06. At each charge DFT relaxed starting structures about the site. Where a first round of those gave a form of the wanted sort, with an even number of electrons, a learned potential proposed more. The lowest form of that sort was taken, which needn't be the lowest in the cell. Where hops were searched, it then settled, step by step, into any lower minimum that it reaches with its charge kept, either over less than 0.2 eV or, if that minimum is no hop away, by a way no higher than its lowest hop. The film wasn't annealed about it. At −2 the added O is an oxide ion like the rest, and is taken to be the one that is left over when all O are matched to the perfect film's sites by the least movement. At 0 two O are bonded, as a peroxide. The first starts lay within about 3.5 Å of the chosen O, and were followed wherever they relaxed to. The charge −1, which has one hole within 4.2 Å of the added O, was searched from their forms. A single hole counts as trapped if two atoms have at least 0.45 of its spin in r²SCAN, by Hirshfeld's moments. r²SCAN tends to spread a hole, and to distort the film too little about it. It may find none where a hybrid would, and the hybrids' single points may bind one too weakly. That, or a missed form, would make the correlation energy U too low. So a hole was also relaxed in HSE06 directly, with the metals pushed back from one O near the defect, and the spin set there. It began from r²SCAN's lowest minimum, or from the form with no hole, and r²SCAN's starts may include its result. In \"HSE06, relaxed\", levels and comparisons between sites take the lower of the two forms, unless that hole went over 4.2 Å away. Where it's over 0.1 eV the lower, those comparisons leave out the other methods' values that involve this charge, as a film's means always do. They leave out those values in every method where HSE06's hole didn't stay at the defect, and r²SCAN's lies over 0.2 eV above one that spread or went elsewhere. A hop moves the defect by over 1.5 Å, or changes which anions are bonded to each other. It keeps its charge all the way, and in r²SCAN has a barrier back of at least 0.15 eV. Ways on which the charge leaves for a band weren't aimed at, and don't count. An oxide ion often moves by pushing on the next, so any O within 3 Å of it may make that move. But where the spare's own place moves no more than 1.5 Å, it's called a rearrangement, and isn't ranked among the ion's hops. A peroxide's paths were searched without spin, so a lower one on which its two holes part would be missed. A hop's barrier is r²SCAN's highest saddle over the start, with no zero-point energy or correction for images. Where it has several, those within 0.1 eV of that one were tested too, and some lower ones, as where its prefactor is large. So was every saddle at which a peroxide's bond is over 1.6 Å long, or shared with a third O, as the hybrids raise those. Its rate adds the waiting time over any of them that lengthens the wait by a quarter or more in some method. An untested one may still be the slowest. A rate is along that one way, and counts no time in any minimum but the start. A hop's end may fall further. A single hop may be undone, so these aren't the activation energies of diffusion. Climbing-image nudged elastic bands (NEBs) ran towards the likeliest neighbouring minima. A saddle was sought at each hump, and any that converged was relaxed down both sides, until saddles, or NEBs with no hump, joined the two ends, or a few rounds had run. The lowest hops found are given, with each sort of end in turn. Rates are from harmonic transition-state theory with quantum modes and no thermal expansion, times Skodje and Truhlar's tunnelling factor for a parabolic barrier. A prefactor is one saddle's rate divided by exp(−barrier/kT), so it includes the zero-point energy, which the barrier leaves out. Every method's rate has r²SCAN's prefactor, in which any other mode within 15 cm⁻¹ of zero counts as 15. The modes are the whole cell's, at the lower cutoff. Structures and charges are r²SCAN's. A way that was still unjoined after a few rounds of NEBs was dropped, unless those put it under every joined hop, in which case more were run. In, Ga and Zn count as bonded to O, F or N within 2.65, 2.35 and 2.5 Å, and to Cl within 0.35 more. Two anions are bonded within 2.1 Å, or 2.3 with Cl. A metal's count of O leaves out an added O₂. Its bond to O is broken or made if it passes that length by 0.15 Å on both sides.", "film's_making": "The film is modelled by 8 cubic, periodic and stoichiometric cells of 168 atoms, with no surface and no hydrogen of their own. A learned potential cooled each from a melt, at 270 K/ps from 1,900 to 700 K, at no pressure. r²SCAN relaxed the cells to zero pressure, though a cube keeps a shear stress of about 1 GPa, and aged them: it put a vacancy (neutral, and +2) or a proton at each O, or a hydride beside each metal atom, relaxed, undid that and relaxed again, and kept any form that was over 0.04 eV lower with no O–O or metal–metal bond. A wider search can still find lower ones. A sputtered or ALD film isn't made so, and its structure may differ.", "known_errors": "At 14 sites of seven such defects in two compositions, r²SCAN's search was repeated with about twice the starts and paths. Two, of F and Cl in an O's place, found lower starts and hadn't ended. Of the others' 14 lowest barriers, eight stayed within 0.05 eV, and six fell, by 3 to 23%, so a lower hop is often missed. Converged again in cells four times as large, in r²SCAN at the lower cutoff, 13 barriers moved by 0.06 eV (root mean square; 4% of their mean), and one of them by about 20%. Another, which moves 26 atoms, didn't converge there. At the same structures, 94 r²SCAN barriers, none of them O₂'s, differed in VASP by 0.05 eV (root mean square; 4% of their mean), and the oxide ion's by 9%. Against the RPA at the same structures, 131 barriers of F, Cl, N₂ and the oxide ion differed by 8% in r²SCAN, 4% in HSE06, 5% in DD-PBE0 and 14% in HISS (root mean squares, over their mean of 1.3 eV). But 31 of a peroxide were on average 5% under the RPA's in r²SCAN, and 28% over it in HSE06, 33% in DD-PBE0 and 55% in HISS. These defects' prefactors weren't tested, and nor was the harmonic approximation.", "lab_check": "We know of no measured barrier or rate that is surely this defect's, so these values are unchecked.", "cell": {"atoms": "In24 Ga24 Zn24 O96", "side_Å": 12.9, "film's_density_g/cm³": 5.75}, "site": "cell 7, site 73, an O that was chosen at random, apart from its cell's others", "charges": [{"charge": "−2", "start": {"it_is": "an oxide ion", "its_anions": [{"atom": "O", "its_metals_(and_how_many_O_each_has)": "Ga at 1.93 Å (5 O), In at 2.19 Å (6 O), In at 2.20 Å (6 O), In at 2.32 Å (6 O)", "Bader_charge_e": -1.32}]}, "other_charges'_lowest_forms,_with_electrons_at_the_conduction_edge": {"0": {"away_Å": 3.4, "over_this_start,_with_that_move_but_no_barrier_eV": {"r²SCAN": 2.07, "HSE06": 2.32, "DD-PBE0": 3.14, "HISS": 3.06, "HSE06, relaxed": 2.36}}, "−1": {"away_Å": 0.0, "over_this_start,_with_that_move_but_no_barrier_eV": {"r²SCAN": 0.96, "HSE06": 1.38, "DD-PBE0": 1.8, "HISS": 1.8, "HSE06, relaxed": 1.36}}}, "search": "22 relaxations at neighbouring places, 21 NEBs and 24 saddles, some of which may be the same", "hops": [{"hop": "the spare oxide ion moves on", "the_spare's_place_moves,_whichever_O_takes_it,_by_Å": 3.75, "saddles_on_the_way": 2, "film's_change": {"furthest_move": "O by 1.64 Å", "move_over_0.5_Å": "12 O, 6 Zn, 1 Ga and 2 In", "bonds_broken": "6 In–O, 1 Ga–O and 8 Zn–O", "bonds_made": "4 In–O, 2 Ga–O and 5 Zn–O"}, "saddle": {"its_unstable_mode_moves_most": "O", "moving_O's_metals": "Ga at 1.82 Å (4 O), Zn at 2.01 Å (4 O), In at 2.20 Å (5 O)", "atoms_within_3.5_Å_of_the_moving_O_xyz": "O 0.00 0.00 0.00; Ga 1.72 -0.12 -0.58; Zn -0.94 -0.70 1.63; In -1.07 0.22 -1.90; O -0.24 -1.76 -2.06; O -1.90 1.83 -0.68; O 1.71 0.62 -2.29; O 2.57 1.42 0.02; O 0.59 -0.95 2.78; In -0.45 3.06 0.20; O -1.72 -2.45 0.93; In -0.31 -3.13 -0.42; O -2.45 0.41 1.98; O 2.95 -1.37 -0.07; Ga -3.22 1.28 0.48", "imaginary_wavenumber_cm⁻¹": 84}, "end": {"it_is": "an oxide ion", "its_anions": [{"atom": "O", "its_metals_(and_how_many_O_each_has)": "Ga at 1.86 Å (5 O), In at 2.13 Å (6 O), In at 2.18 Å (5 O)", "Bader_charge_e": -1.29}]}, "end_over_the_start_eV": {"r²SCAN": 0.72, "HSE06": 0.7, "DD-PBE0": 0.72, "HISS": 0.76}, "barrier_eV": {"r²SCAN": 0.89, "HSE06": 0.84, "DD-PBE0": 0.83, "HISS": 0.76, "HSE06, relaxed": 0.83}, "barrier's_range_across_methods": {"eV": 0.12, "percent_of_their_mean": 15}, "zero-point_change_eV": 0.04, "rates": {"100 °C": {"prefactor_THz": 2.5, "log10_of_the_rate_per_second": {"r²SCAN": 0.4, "HSE06": 1.1, "DD-PBE0": 1.1, "HISS": 2.1, "HSE06, relaxed": 1.1}, "range_in_decades": 1.6}, "250 °C": {"prefactor_THz": 3.3, "log10_of_the_rate_per_second": {"r²SCAN": 4.0, "HSE06": 4.5, "DD-PBE0": 4.5, "HISS": 5.2, "HSE06, relaxed": 4.5}, "range_in_decades": 1.2}, "400 °C": {"prefactor_THz": 3.8, "log10_of_the_rate_per_second": {"r²SCAN": 5.9, "HSE06": 6.3, "DD-PBE0": 6.3, "HISS": 6.9, "HSE06, relaxed": 6.3}, "range_in_decades": 0.9}}, "notes": ["At the end, relaxing in HSE06 led to another structure, with a move of 0.8 Å, so that has no value.", "In HISS there is little or no barrier back, so the end wouldn't last.", "Much of the cell rearranges on the way, so its barrier and prefactor may depend strongly on the cell's size."]}, {"hop": "the spare oxide ion moves on", "the_spare's_place_moves,_whichever_O_takes_it,_by_Å": 2.71, "saddles_on_the_way": 3, "film's_change": {"furthest_move": "O by 1.52 Å", "move_over_0.5_Å": "14 O, 7 Zn, 1 In and 2 Ga", "bonds_broken": "5 In–O, 1 Ga–O and 9 Zn–O", "bonds_made": "5 In–O, 2 Ga–O and 7 Zn–O"}, "saddle": {"its_unstable_mode_moves_most": "Zn", "moving_O's_metals": "Ga at 1.87 Å (4 O), Zn at 2.12 Å (5 O), In at 2.16 Å (6 O)", "atoms_within_3.5_Å_of_the_moving_O_xyz": "O 0.00 0.00 0.00; Ga -1.78 0.07 -0.57; Zn -0.07 1.64 1.34; In 1.39 1.06 -1.26; Zn 1.59 -1.50 1.38; O 0.14 2.69 -0.45; O 0.05 -1.46 2.46; Zn 0.33 -2.71 -0.85; O -2.03 -1.09 -2.02; O 0.75 0.14 -3.05; O -3.01 -0.65 0.68; O 2.44 1.96 0.38; O -2.49 1.73 -1.01; O 2.13 -2.49 -0.15; O -1.84 1.81 2.10; O 1.10 1.21 3.05", "imaginary_wavenumber_cm⁻¹": 46}, "end": {"it_is": "an oxide ion", "its_anions": [{"atom": "O", "its_metals_(and_how_many_O_each_has)": "Zn at 1.89 Å (3 O), In at 2.07 Å (5 O), In at 2.28 Å (5 O)", "Bader_charge_e": -1.26}]}, "end_over_the_start_eV": {"r²SCAN": 1.08, "HSE06": 1.09, "DD-PBE0": 1.08, "HISS": 1.02, "HSE06, relaxed": 1.09}, "barrier_eV": {"r²SCAN": 1.25, "HSE06": 1.28, "DD-PBE0": 1.27, "HISS": 1.23, "HSE06, relaxed": 1.28}, "barrier's_range_across_methods": {"eV": 0.05, "percent_of_their_mean": 4}, "zero-point_change_eV": 0.03, "rates": {"100 °C": {"prefactor_THz": 1.0, "log10_of_the_rate_per_second": {"r²SCAN": -4.9, "HSE06": -5.2, "DD-PBE0": -5.2, "HISS": -4.6, "HSE06, relaxed": -5.3}, "range_in_decades": 0.7}, "250 °C": {"prefactor_THz": 1.2, "log10_of_the_rate_per_second": {"r²SCAN": 0.0, "HSE06": -0.2, "DD-PBE0": -0.1, "HISS": 0.3, "HSE06, relaxed": -0.2}, "range_in_decades": 0.5}, "400 °C": {"prefactor_THz": 1.3, "log10_of_the_rate_per_second": {"r²SCAN": 2.8, "HSE06": 2.6, "DD-PBE0": 2.6, "HISS": 2.9, "HSE06, relaxed": 2.6}, "range_in_decades": 0.4}}, "notes": ["Much of the cell rearranges on the way, so its barrier and prefactor may depend strongly on the cell's size."]}], "barriers_of_the_other_hops_that_were_found,_in_r²SCAN_at_the_lower_cutoff_eV": [1.49, 1.78, 2.13]}, {"charge": "0", "start": {"it_is": "a peroxide ion", "bonds": ["O–O at 1.515 Å"], "its_anions": [{"atom": "O", "its_metals_(and_how_many_O_each_has)": "Ga at 2.10 Å (5 O), In at 2.19 Å (5 O), Ga at 2.28 Å (5 O)", "Bader_charge_e": -0.74}, {"atom": "O", "its_metals_(and_how_many_O_each_has)": "In at 2.22 Å (6 O), In at 2.24 Å (5 O)", "Bader_charge_e": -0.72}]}, "other_charges'_lowest_forms,_with_electrons_at_the_conduction_edge": {"−1": {"away_Å": 3.3, "over_this_start,_with_that_move_but_no_barrier_eV": {"r²SCAN": -1.11, "HSE06": -0.95, "DD-PBE0": -1.34, "HISS": -1.26, "HSE06, relaxed": -1.0}}, "−2": {"away_Å": 3.4, "over_this_start,_with_that_move_but_no_barrier_eV": {"r²SCAN": -2.07, "HSE06": -2.32, "DD-PBE0": -3.14, "HISS": -3.06, "HSE06, relaxed": -2.36}}}, "search": "36 relaxations at neighbouring places, 11 NEBs and 14 saddles, some of which may be the same", "hops": [{"hop": "the O–O bond passes to another pair of O", "saddles_on_the_way": 1, "film's_change": {"furthest_move": "O by 1.54 Å", "move_over_0.5_Å": "3 O and 1 Ga", "bonds_broken": "1 In–O, 1 Ga–O and 1 Zn–O", "bonds_made": "1 In–O and 2 Ga–O"}, "saddle": {"its_unstable_mode_moves_most": "O", "bonds": ["O–O at 1.966 Å", "O–O at 1.888 Å"], "its_anions": [{"atom": "O", "its_metals_(and_how_many_O_each_has)": "In at 2.07 Å (5 O), In at 2.17 Å (6 O)", "Bader_charge_e": -1.04}, {"atom": "O", "its_metals_(and_how_many_O_each_has)": "Ga at 1.87 Å (4 O), Zn at 1.99 Å (4 O)", "Bader_charge_e": -1.02}, {"atom": "O", "its_metals_(and_how_many_O_each_has)": "Ga at 2.00 Å (5 O), Ga at 2.05 Å (5 O), In at 2.48 Å (5 O)", "Bader_charge_e": -0.71}], "moving_O's_metals": "Ga at 2.00 Å (5 O), Ga at 2.05 Å (5 O), In at 2.48 Å (5 O)", "atoms_within_3.5_Å_of_the_moving_O_xyz": "O 0.00 0.00 0.00; O 1.08 -1.44 -0.58; O -0.85 1.65 0.64; Ga 1.73 1.00 -0.06; Ga -0.66 0.69 -1.81; In -1.54 0.20 1.93; O 1.08 1.42 -1.81; O -2.06 -0.63 -1.59; O 2.06 0.51 1.73; Ga 0.61 -2.92 0.46; O -0.26 -1.13 2.95; Zn 1.70 -1.56 -2.46; O -1.19 -3.15 0.37", "imaginary_wavenumber_cm⁻¹": 294}, "end": {"it_is": "a peroxide ion", "bonds": ["O–O at 1.472 Å"], "its_anions": [{"atom": "O", "its_metals_(and_how_many_O_each_has)": "Ga at 1.89 Å (4 O), Zn at 2.03 Å (4 O)", "Bader_charge_e": -0.76}, {"atom": "O", "its_metals_(and_how_many_O_each_has)": "Ga at 2.03 Å (5 O), Ga at 2.14 Å (6 O)", "Bader_charge_e": -0.68}]}, "end_over_the_start_eV": {"r²SCAN": 0.44, "HSE06": 0.44, "DD-PBE0": 0.45, "HISS": 0.51, "HSE06, relaxed": 0.44}, "barrier_eV": {"r²SCAN": 1.08, "HSE06": 1.52, "DD-PBE0": 1.62, "HISS": 1.97, "HSE06, relaxed": 1.52}, "barrier's_range_across_methods": {"eV": 0.89, "percent_of_their_mean": 58}, "zero-point_change_eV": -0.04, "rates": {"100 °C": {"prefactor_THz": 16.0, "log10_of_the_rate_per_second": {"r²SCAN": -1.4, "HSE06": -7.3, "DD-PBE0": -8.6, "HISS": -13.4, "HSE06, relaxed": -7.4}, "range_in_decades": 12.1}, "250 °C": {"prefactor_THz": 13.0, "log10_of_the_rate_per_second": {"r²SCAN": 2.7, "HSE06": -1.5, "DD-PBE0": -2.5, "HISS": -5.9, "HSE06, relaxed": -1.6}, "range_in_decades": 8.6}, "400 °C": {"prefactor_THz": 12.0, "log10_of_the_rate_per_second": {"r²SCAN": 5.0, "HSE06": 1.7, "DD-PBE0": 1.0, "HISS": -1.7, "HSE06, relaxed": 1.7}, "range_in_decades": 6.7}}}], "barriers_of_the_other_hops_that_were_found,_in_r²SCAN_at_the_lower_cutoff_eV": [1.22, 1.23, 1.56, 1.64, 2.23, 2.28, 2.31], "notes": ["In r²SCAN, HSE06, DD-PBE0, HISS and relaxed HSE06, another charge's lowest form lies under the top of every hop that was found, so it may sooner change its charge in a film that has free electrons. Doing so in place may take more."]}], "note_on_the_runs": "A run of rough relaxations has up to four, with the time of all and the steps of the longest.", "run_times": ["rough r²SCAN relaxations of a search, in our DFT code, 15 runs (169 atoms): 379 to 1,425 s each on 4 vCPUs (AMD EPYC, Intel Xeon).", "rough r²SCAN bands, with their saddles and descents, in our DFT code, 32 runs (169 atoms): 139 to 6,661 s each on 4 vCPUs (AMD EPYC, Intel Xeon).", "r²SCAN saddle search and single point, in our DFT code, 3 runs (169 atoms): 286 to 823 s each on 8 vCPUs (AMD EPYC, Intel Xeon).", "single points in HSE06, DD-PBE0, HISS, with the search for lower states, in our DFT code, 6 runs (169 atoms): 42 to 53 s each on one H100.", "HSE06 saddle search and single point, in our DFT code, 3 runs (169 atoms): 27 to 41 s each on one H100.", "r²SCAN relaxation and single point, in our DFT code, 3 runs (169 atoms): 253 to 484 s each on 8 vCPUs (Intel Xeon).", "HSE06 relaxation and single point, in our DFT code, 3 runs (169 atoms): 24 to 32 s each on one H100.", "the whole cell's rough r²SCAN force constants, by finite differences, in our DFT code, 7 runs (169 atoms): 177 to 260 s each on one H100.", "single points in r²SCAN, HSE06, DD-PBE0, HISS, with the search for lower states, in our DFT code, 4 runs (169 atoms): 40 to 62 s each on one H100."]}